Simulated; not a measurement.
{"title": "Ordered monolayers of R–SH (R = butyl) on bare Cu(110)", "method": "Plane-wave PAW DFT in VASP 6.6.1, at 0 K with no vibrations. rev-vdW-DF2 relaxed the structures, and r²SCAN+rVV10, optB88-vdW and BEEF-vdW are single points on those. The three vdW-DFs use VASP's recommended PAW datasets at 500 eV, and r²SCAN+rVV10 harder ones at 600 eV. The single points have real-space projectors, a dipole correction and on a metal a finer mesh of k-points than the relaxations. Smearing is Gaussian, of 0.15 eV on a metal and otherwise 0.03, and energies are extrapolated to none. At each density, rigid molecules with extended chains were packed from random starts, the learned potential PET-MAD-S with D3 relaxed and varied the best of those, and DFT relaxed the lowest few. The free molecule is the lowest of up to four conformers, with its chain extended.", "known_errors": "This kind of calculation missed our marks against measured monolayers, each of which was compared at its measured density, or else at the one with the lowest energy per molecule. For 33 layers the change of work function was off by 0.5 to 0.6 eV (69 to 87%, by the functional), mostly too negative, which is about as poor as guessing one value. Only 8 of those were measured from a clean face, and there rev-vdW-DF2 was off by 0.4 eV (56%). The tilts of 22 were off by 23° (109%), mostly too large. The thicknesses of 13 were off by 18%, and the densities of 18 by 19%, both mostly too small. The energies are unchecked. A second, harder search of 55 random layers found a packing over 0.1 eV lower for 3 of them, by up to 0.3 eV (16%). It moved their changes of work function, which depend strongly on the packing, by about 0.14 eV (12%) on average, and by up to 1.6 eV. Finer k-points moved 16 layers' energies by at most 0.02 eV (0.3% on average). The layer is a perfect crystal with at most three molecules in its cell, on a flat face. So small a cell can space the heads unevenly, which overstates a layer's crowding. A real layer has disordered chains, domains and pinholes, and may rebuild the face, as thiolates do on Cu, Ag and Au by binding adatoms. The search started from the stated form of the head, with acidic protons free to move, so another form may be lower. No barrier to forming the layer, or to its falling apart, was calculated. The energies leave out the entropy that a gas loses on binding, and any solvent, so they don't by themselves say which density forms. ", "face": {"name": "bare Cu(110)", "made": "The slab was cut from the bulk crystal, with 6 atomic layers. The lowest 2 are held at the bulk's places. It keeps the lattice constants of r²SCAN+rVV10, and was relaxed again in each layer's own cell.", "known_error": "This slab is thin: in single points with six more planes, two layers bound about 0.05 eV (2 to 5%) more weakly, and their changes of work function were up to 0.1 eV more negative, which is a third of the smaller."}, "molecule": {"formula": "C₄H₁₀S", "smiles": "SCCCC", "R": "butyl"}, "equation": "R–SH → RS* + ½ H₂", "notation": "* marks what is on the face, and a negative energy is downhill from the clean face and the gas. A tilt is from the face's normal, and the thickness runs from the clean face's highest atom to each molecule's highest, both other than H, and is averaged over the cell's molecules. The change of work function is that of the vacuum level over the face, against that under the slab.", "layers": [{"molecules_per_nm²": 5.58, "area_per_molecule_Å²": 17.9, "molecules_in_the_cell": 1, "k_points": "10×10", "energy_of_the_equation_per_molecule_eV": {"rev-vdW-DF2": -1.75, "r²SCAN+rVV10": -1.98, "optB88-vdW": -1.89, "BEEF-vdW": -1.32}, "energy_per_area_in_rev-vdW-DF2_eV_per_nm²": -9.8, "change_of_work_function_eV": {"rev-vdW-DF2": -0.71, "r²SCAN+rVV10": -0.63, "optB88-vdW": -0.68, "BEEF-vdW": -0.51}, "work_function_of_the_clean_slab_eV": {"rev-vdW-DF2": 4.73, "r²SCAN+rVV10": 4.55, "optB88-vdW": 4.74, "BEEF-vdW": 4.65}, "tilt_of_each_tail_degrees": [26], "thickness_Å": 6.5, "gauche_bonds_within_the_cell's_tails": 0, "each_molecule's_bonds_to_the_face_Å": ["S–Cu 2.23, S–Cu 2.24"], "packings_relaxed_with_the_potential": 51, "DFT's_other_packings_above_it_eV_per_molecule": [0.04, 0.04]}, {"molecules_per_nm²": 4.46, "area_per_molecule_Å²": 22.4, "molecules_in_the_cell": 2, "k_points": "4×10", "energy_of_the_equation_per_molecule_eV": {"rev-vdW-DF2": -1.79, "r²SCAN+rVV10": -2.03, "optB88-vdW": -1.92, "BEEF-vdW": -1.37}, "energy_per_area_in_rev-vdW-DF2_eV_per_nm²": -8.0, "change_of_work_function_eV": {"rev-vdW-DF2": -0.47, "r²SCAN+rVV10": -0.39, "optB88-vdW": -0.42, "BEEF-vdW": -0.3}, "work_function_of_the_clean_slab_eV": {"rev-vdW-DF2": 4.72, "r²SCAN+rVV10": 4.55, "optB88-vdW": 4.74, "BEEF-vdW": 4.65}, "tilt_of_each_tail_degrees": [39, 49], "thickness_Å": 5.6, "gauche_bonds_within_the_cell's_tails": 0, "each_molecule's_bonds_to_the_face_Å": ["S–Cu 2.24, S–Cu 2.25", "S–Cu 2.23, S–Cu 2.25"], "packings_relaxed_with_the_potential": 80, "DFT's_other_packings_above_it_eV_per_molecule": [0.11, 0.11]}, {"molecules_per_nm²": 3.72, "area_per_molecule_Å²": 26.9, "molecules_in_the_cell": 1, "k_points": "7×9", "energy_of_the_equation_per_molecule_eV": {"rev-vdW-DF2": -1.68, "r²SCAN+rVV10": -1.94, "optB88-vdW": -1.79, "BEEF-vdW": -1.2}, "energy_per_area_in_rev-vdW-DF2_eV_per_nm²": -6.2, "change_of_work_function_eV": {"rev-vdW-DF2": -0.78, "r²SCAN+rVV10": -0.76, "optB88-vdW": -0.75, "BEEF-vdW": -0.64}, "work_function_of_the_clean_slab_eV": {"rev-vdW-DF2": 4.74, "r²SCAN+rVV10": 4.55, "optB88-vdW": 4.75, "BEEF-vdW": 4.66}, "tilt_of_each_tail_degrees": [55], "thickness_Å": 4.8, "gauche_bonds_within_the_cell's_tails": 0, "each_molecule's_bonds_to_the_face_Å": ["S–Cu 2.28, S–Cu 2.29"], "packings_relaxed_with_the_potential": 57, "DFT's_other_packings_above_it_eV_per_molecule": [0.09, 0.09]}], "between_the_densities": {"molecules_per_nm²_with_the_lowest_energy_per_molecule": {"rev-vdW-DF2": 4.46, "r²SCAN+rVV10": 4.46, "optB88-vdW": 4.46, "BEEF-vdW": 4.46}, "one_density_is_within_0.05_eV_of_the_lowest_in_every_method": true, "energy_of_each_added_molecule_eV": {"from 3.72 to 4.46 per nm²": {"rev-vdW-DF2": -2.3, "r²SCAN+rVV10": -2.5, "optB88-vdW": -2.6, "BEEF-vdW": -2.2}, "from 4.46 to 5.58 per nm²": {"rev-vdW-DF2": -1.6, "r²SCAN+rVV10": -1.8, "optB88-vdW": -1.8, "BEEF-vdW": -1.1}}, "note": "An added molecule's energy is a small difference between two layers, which magnifies their errors several times."}, "structure_of_one_layer": {"molecules_per_nm²": 4.46, "cell_Å": [[-7.552, 7.121, 0.0], [-2.518, -3.56, 0.0], [0.0, 0.0, 30.0]], "atoms_Å": ["Cu -6.29 5.34 1.00 held", "Cu -7.55 3.56 2.26 held", "Cu -6.29 5.33 3.55", "Cu -7.56 3.55 4.84", "Cu -6.30 5.34 6.10", "Cu -2.47 0.01 7.44", "Cu -3.78 1.78 1.00 held", "Cu -5.04 0.00 2.26 held", "Cu -3.77 1.78 3.56", "Cu -5.03 0.00 4.86", "Cu -3.78 1.80 6.15", "Cu -7.59 3.55 7.37", "Cu -6.29 1.78 1.00 held", "Cu -5.04 3.56 2.26 held", "Cu -6.29 1.78 3.55", "Cu -5.03 3.55 4.86", "Cu -6.28 1.75 6.12", "Cu 0.00 0.00 7.30", "Cu -3.78 -1.78 1.00 held", "Cu -2.52 0.00 2.26 held", "Cu -3.78 -1.77 3.55", "Cu -2.52 0.01 4.86", "Cu -3.78 -1.79 6.11", "Cu -5.02 3.60 7.43", "Cu -1.26 -1.78 1.00 held", "Cu 0.00 0.00 2.26 held", "Cu -1.26 -1.78 3.55", "Cu 0.00 0.00 4.81", "Cu -1.26 -1.78 6.14", "Cu -5.03 0.00 7.42", "S -1.24 3.07 9.21", "C -1.39 4.49 10.38", "C -2.58 4.30 11.31", "C -2.65 5.40 12.37", "C -3.84 5.24 13.33", "H -1.49 5.42 9.80", "H -0.44 4.53 10.93", "H -3.51 4.29 10.72", "H -2.51 3.31 11.81", "H -1.71 5.41 12.96", "H -2.71 6.38 11.87", "H -4.79 5.25 12.78", "H -3.86 6.06 14.07", "H -3.78 4.29 13.88", "S -6.36 3.41 9.22", "C -6.71 5.00 10.09", "C -7.95 4.88 10.95", "C -8.27 6.18 11.69", "C -9.48 6.05 12.62", "H -6.82 5.79 9.33", "H -5.81 5.25 10.68", "H -8.81 4.60 10.32", "H -7.81 4.06 11.69", "H -7.39 6.51 12.27", "H -8.46 6.98 10.94", "H -10.37 5.73 12.07", "H -9.71 7.00 13.13", "H -9.28 5.29 13.41"]}, "run_times": ["rev-vdW-DF2 relaxation of a molecule in VASP, with the learned potential PET-MAD-S choosing the steps, 2 runs (15 atoms): 190 to 277 s each on 32 vCPUs (AMD EPYC).", "single points of a molecule in VASP, in rev-vdW-DF2, optB88-vdW, BEEF-vdW (15 atoms): 207 s on 32 vCPUs (Intel Xeon).", "single points of a molecule in VASP, in r²SCAN+rVV10 (15 atoms): 176 s on 32 vCPUs (Intel Xeon).", "rev-vdW-DF2 relaxation of a molecule in VASP, with the learned potential PET-MAD-S choosing the steps (2 atoms): 160 s on 8 vCPUs (AMD EPYC).", "single points of a molecule in VASP, in rev-vdW-DF2, optB88-vdW, BEEF-vdW (2 atoms): 206 s on 8 vCPUs (AMD EPYC).", "single points of a molecule in VASP, in r²SCAN+rVV10 (2 atoms): 183 s on 8 vCPUs (AMD EPYC).", "search over packings with the learned potential PET-MAD-S and D3, 2 runs (26 to 32 atoms): 109 to 150 s each on 16 vCPUs (Intel Xeon).", "rev-vdW-DF2 relaxation in VASP, with the learned potential PET-MAD-S choosing the steps, 12 runs (12 to 32 atoms): 363 to 1,938 s each on 16 vCPUs (AMD EPYC, Intel Xeon).", "single points in VASP, in rev-vdW-DF2, optB88-vdW, BEEF-vdW, 5 runs (12 to 32 atoms): 656 to 2,370 s each on 16 vCPUs (AMD EPYC, Intel Xeon).", "single points in VASP, in r²SCAN+rVV10, 6 runs (12 to 58 atoms): 612 to 2,002 s each on 32 vCPUs (AMD EPYC, Intel Xeon).", "single points in VASP, in rev-vdW-DF2, with spin, 2 runs (26 to 32 atoms): 412 to 463 s each on 16 vCPUs (AMD EPYC).", "search over packings with the learned potential PET-MAD-S and D3 (58 atoms): 263 s on 32 vCPUs (Intel Xeon).", "rev-vdW-DF2 relaxation in VASP, with the learned potential PET-MAD-S choosing the steps, 3 runs (58 atoms): 762 to 931 s each on 32 vCPUs (AMD EPYC, Intel Xeon).", "single points in VASP, in rev-vdW-DF2, optB88-vdW, BEEF-vdW (58 atoms): 1,865 s on 32 vCPUs (AMD EPYC).", "single points in VASP, in rev-vdW-DF2, with spin (58 atoms): 593 s on 32 vCPUs (AMD EPYC)."]}